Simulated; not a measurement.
{"title": "An anion takes a neighbour's proton and leaves (the surface: bare β-Si₃N₄(10-10); the earlier steps: 3 × HCl; the atom: NH₂)", "sort": "an anion takes a neighbour's proton and leaves", "series": [{"series": "An anion takes a neighbour's proton and leaves (the earlier steps: 3 × HCl)", "what_changes": "the surface and its site", "here": "bare β-Si₃N₄(10-10); NH₂"}], "method": "The structures were to be converged with r²SCAN+rVV10 on a slab, in VASP 6.6.1, after any search for them with a learned potential.", "no_result": "The step wasn't searched, since no NH₂ of the relaxed surface has NH within 4.8 Å. That is a limit of the search, or an earlier step's proton has moved on. It doesn't show that the step can't happen.", "run_times": ["search for the lowest product with the learned potential PET-MAD and D3(BJ), 3 runs (98 to 102 atoms): 261 to 626 s each on 16 vCPUs (AMD EPYC).", "r²SCAN+rVV10 relaxation in VASP, with the learned potential PET-MAD choosing the steps, 7 runs (96 to 102 atoms): 232 to 1,338 s each on 32 vCPUs (AMD EPYC, Intel Xeon).", "r²SCAN+rVV10 single point in VASP, after a rough start in RPBE, 7 runs (96 to 102 atoms): 158 to 266 s each on 32 vCPUs (AMD EPYC, Intel Xeon).", "r²SCAN+rVV10 relaxation of a molecule in VASP, with the learned potential PET-MAD choosing the steps (2 atoms): 57 s on 8 vCPUs (AMD EPYC).", "r²SCAN+rVV10 single point of a molecule in VASP, after a rough start in RPBE (2 atoms): 91 s on 8 vCPUs (AMD EPYC).", "relaxations with the learned potential PET-MAD and D3(BJ) (102 atoms): 142 s on 8 vCPUs (Intel Xeon)."]}